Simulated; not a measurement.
{"property": "local vibrational modes of a defect", "host": "β-Si₃N₄", "formula": "Si3N4", "defect": "C on a site of N paired with P on a site of Si", "symbol": "C_N–P_Si", "charge": "0", "space_group_of_the_host": "P6_3/m", "series": ["Local modes of C on a site of N paired with another defect, in β-Si₃N₄", "Local modes of C_N–P_Si in β-Si₃N₄, by charge", "Local modes of C_N–P_Si(0) across hosts"], "method": "Every value is calculated by DFT, and not measured, in the plane-wave PAW program VASP 6.6.1, and is in the meta-GGA r²SCAN unless it's under another method's name. The cell has 84 sites, on the lattice of r²SCAN in our DFT code, with one mean-value k-point, a cutoff of 500 eV and the PAW files C_GW_new, N_GW_new, P_GW and Si. Each run began with a rough one in PBEsol. The form and spin that it starts from were the lowest at this charge in HSE06, in a search of many sites, shapes and spins in our DFT code, on an earlier build, in which this charge is stable for some Fermi levels. That leaves out states whose carrier spreads into the host's bands. Such a search misses a lower form in about 4% of cases. r²SCAN relaxed that start, and moved each light atom (P#2 and C#1) by ±0.02 Å along three axes. The other force constants began as the perfect supercell's in r²SCAN, with guessed springs for new bonds. Those that a local mode needs were then calculated, by further moves along it, until at least 95% of it lay along calculated moves. That analysis is by our own code. To compare methods, the screened hybrid HSE06 and the GGAs PBEsol and RPBE were each set to relax the defect in that cell, and to move it there along the highest of those modes, up to three (only the highest of a degenerate set), allowing for a small change in their shape. All keep that one lattice. Each method's own would change its values. There is no dispersion term, spin–orbit coupling, temperature or zero-point expansion of the lattice.", "lab_check": "For modes of heavier atoms, r²SCAN passed a check against 45 measured lines in semiconductors, with none in an oxide. It found no mode for one. Its harmonic values of the rest were 2.0% off on average and 9% at worst, and its changes between defects in one host were 8% off, with the right sign in 269 of the 270 that were over 3%. HSE06 was about 2% off, and PBEsol and RPBE 3 to 4% too low. Over both H and heavier atoms, 45 isotope shifts were 4.6% off. Most of the measured lines were read in abstracts, reviews and tables, and no mode in a gap of the host's bands was among them.", "known_error": "In 95 defects in oxides, nitrides and other crystals with wide gaps, a cell of about twice this size changed local modes by 0.5% on average and 2.6% at most, but for one that relaxed otherwise. A 2×2×2 k-mesh changed those of about 120 defects by 0.2% on average and 3% at most. Harder PAW files at 950 eV changed 115 defects' modes by 0.5% on average and 7% at most. Moving every atom changed three defects' by at most 0.2%. A mode near a band's edge can count as local in one cell and not in another, and one can be missed if it's weakly localised, above all in a gap, or if it lies mostly on a displaced neighbour. Under 1,000 cm⁻¹ HSE06's values, which come from its forces, are now and then rough. ", "definitions": "A local mode here lies outside the perfect crystal's phonon bands (over 1% above their top, or in a gap and 2.5% clear of them), and has at least 30% of its kinetic energy on the light atoms and their neighbours. The defect's other atoms may have modes of their own, which are given apart, and only where they were calculated and lie over 2% above the bands. The point group is that of the atoms within about 3 Å of the defect, to 0.05 Å. Modes that it makes degenerate are given as one, at their mean, since the cell's shape and its k-points can split them, and can lower the point group too. Wavenumbers are harmonic unless they're called anharmonic, and are for each element's commonest isotope. Whether a mode shows in infrared absorption or Raman scattering isn't calculated. A light atom's force constants and own wavenumbers are with every other atom held, along its three principal axes, and aren't lines of a spectrum. Its quartiles are those of the wavenumbers among which its kinetic energy along that axis is shared once all atoms move. Inside the host's bands these are rough, since they rest mostly on the perfect crystal's force constants, and are no sharp lines. A small v is a vacancy.", "structure_in_r²SCAN": {"shape": "One C lies on a 3-fold site of N, with 1 P at 1.66 Å and 2 Si at 1.77 to 1.78 Å. One P lies on a 4-fold site of Si, with 1 C at 1.66 Å and 3 N at 1.69 Å. Those two atoms are 1.66 Å apart.", "point_group": "C1", "atoms_Å": {"C#1": "0.000 0.000 0.000", "P#2": "-0.019 0.925 -1.379", "N#3": "0.014 0.026 -2.806", "N#4": "-1.357 1.954 -1.432", "N#5": "1.312 1.973 -1.418", "Si#6": "0.187 -1.762 0.045", "Si#7": "-0.032 0.946 1.510", "Si#8": "2.159 2.445 0.072"}, "largest_force_left_eV/Å": 0.003}, "electrons_in_r²SCAN": {"net_spin_μB": 0, "least_gap_within_one_spin_at_the_k_point_eV": 4.6, "energies_of_other_net_spins_above_it_unrelaxed_eV": {"2 μB": 4.52}}, "top_of_the_host's_phonon_bands_in_r²SCAN": "1121 cm⁻¹, from the force constants of a perfect cell of 168 sites. Those lack the long-range field of the longest longitudinal optical waves, which may lie higher, or in a gap. Without that field a gap among the optical bands can also close, and a mode in it then isn't listed.", "local_modes": [{"r²SCAN_wavenumber_cm⁻¹": 1166, "degeneracy": 1, "lies": "4% above the host's phonon bands, but so near them that the longest longitudinal optical waves, which the cell lacks, may reach it", "shares_of_its_kinetic_energy": {"C#1": 0.71, "P#2": 0.1, "Si#6": 0.03}, "moves_for_a_longest_of_1": {"C#1": "0.04 -0.82 0.57", "P#2": "-0.01 0.15 -0.18", "N#3": "0.01 -0.06 0.03", "N#5": "0.06 0.04 -0.03", "Si#6": "-0.02 0.14 -0.03", "Si#7": "0.00 0.05 -0.03"}, "changes_of_bonds_with_those_moves": {"C#1–P#2": 1.16, "C#1–Si#6": -0.98}, "direction_of_C#1's_move": "56° from the c axis", "isotopes_in_r²SCAN": [{"change": "¹³C in place of ¹²C at C#1", "wavenumber_cm⁻¹": 1136, "shift_cm⁻¹": -30.7}, {"change": "³⁰Si in place of ²⁸Si at Si#6", "wavenumber_cm⁻¹": 1165, "shift_cm⁻¹": -1.3}], "by_method_cm⁻¹": {"r²SCAN": 1166, "HSE06": 1169, "PBEsol": 1152, "RPBE": 1161}, "methods'_range_as_%_of_their_mean": 1.4}, {"r²SCAN_wavenumber_cm⁻¹": 822, "degeneracy": 1, "lies": "in the gap between the host's phonon bands, from 735 to 854 cm⁻¹", "motion": "It's mostly a motion of other atoms, with under a tenth of its kinetic energy on P#2 and C#1.", "shares_of_its_kinetic_energy": {"N#5": 0.52, "N#3": 0.08, "Si#8": 0.07, "P#2": 0.06, "N#4": 0.03}, "moves_for_a_longest_of_1": {"C#1": "0.05 -0.08 -0.08", "P#2": "-0.11 -0.14 -0.14", "N#3": "-0.08 0.39 0.04", "N#4": "0.21 0.09 0.01", "N#5": "0.34 0.27 0.90", "Si#6": "0.02 0.04 0.03", "Si#8": "-0.12 -0.08 -0.21"}, "changes_of_bonds_with_those_moves": {"P#2–N#3": -0.44, "P#2–N#4": -0.12, "P#2–N#5": 0.58, "C#1–Si#6": -0.12, "C#1–Si#7": 0.15}, "isotopes_in_r²SCAN": [{"change": "¹⁵N in place of ¹⁴N at N#5", "wavenumber_cm⁻¹": 807, "shift_cm⁻¹": -15.2}], "by_method_cm⁻¹": {"r²SCAN": 822, "HSE06": 829, "PBEsol": 823, "RPBE": 829}, "methods'_range_as_%_of_their_mean": 0.8}], "light_atoms_in_r²SCAN": [{"atom": "P#2", "neighbours_Å": {"C#1": 1.661, "N#3": 1.687, "N#4": 1.689, "N#5": 1.694}, "principal_axes": [{"axis": "0.01 -0.50 0.86", "force_constant_eV/Å²": 52.0, "own_wavenumber_cm⁻¹": 676, "quartiles_cm⁻¹": [360, 590, 710]}, {"axis": "0.05 0.86 0.50", "force_constant_eV/Å²": 39.6, "own_wavenumber_cm⁻¹": 589, "quartiles_cm⁻¹": [370, 490, 680]}, {"axis": "1.00 -0.04 -0.03", "force_constant_eV/Å²": 34.4, "own_wavenumber_cm⁻¹": 550, "quartiles_cm⁻¹": [330, 490, 670]}]}, {"atom": "C#1", "neighbours_Å": {"P#2": 1.661, "Si#6": 1.772, "Si#7": 1.782}, "principal_axes": [{"axis": "0.04 -0.85 0.53", "force_constant_eV/Å²": 49.7, "own_wavenumber_cm⁻¹": 1061, "quartiles_cm⁻¹": [1060, 1170, 1170]}, {"axis": "-0.04 0.52 0.85", "force_constant_eV/Å²": 40.0, "own_wavenumber_cm⁻¹": 952, "quartiles_cm⁻¹": [960, 1030, 1070]}, {"axis": "1.00 0.06 0.01", "force_constant_eV/Å²": 7.9, "own_wavenumber_cm⁻¹": 423, "quartiles_cm⁻¹": [330, 390, 470]}]}], "bonds_by_method_Å": {"C#1–P#2": {"r²SCAN": 1.661, "HSE06": 1.663, "PBEsol": 1.664, "RPBE": 1.664}}, "host_crystal": {"primitive_cell_Å": ["0.0000 0.0000 -2.9061", "3.8027 -6.5865 0.0000", "-7.6055 0.0000 0.0000"], "supercell_matrices": {"84 sites": [[2, 1, 0], [2, -1, -1], [-2, 0, -1]]}}, "run_times": ["r²SCAN relaxation, force constants and local modes, in VASP, in the small cell (84 atoms): 2,310 s on 16 vCPUs (Intel Xeon).", "HSE06 relaxation and displacements, in VASP, in the small cell (84 atoms): 833 s on 16 vCPUs (AMD EPYC).", "PBEsol relaxation and displacements, in VASP, in the small cell (84 atoms): 244 s on 16 vCPUs (AMD EPYC).", "RPBE relaxation and displacements, in VASP, in the small cell (84 atoms): 270 s on 16 vCPUs (AMD EPYC).", "r²SCAN single point at another spin, in VASP, in the small cell (84 atoms): 123 s on 16 vCPUs (AMD EPYC)."]}